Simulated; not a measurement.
{"material": "Fm-3m CdO(100) on C2/c PrNbO₄(110)", "family": "junctions of semiconductors and insulators", "design": {"substrate": "PrNbO4", "film": "CdO", "fit": 1}, "method": "One abrupt interface between two stoichiometric slabs in vacuum, at 0 K, with the film strained to the substrate. Indices are on the axes of each space group's standard setting. Each crystal was relaxed beforehand in r²SCAN+rVV10 in VASP. The learned potential PET-MAD ranked its faces and endings, and with D3 chose the arrangement, and but for magnetic metals and some other magnets set the film's thinning and inner displacements and each slab's far face, which DFT holds as they are. r²SCAN+rVV10 in our DFT code (PAW, 480 eV, dipole correction) relaxed up to 6 Å on each side of the interface, and the same atoms of each slab alone, for up to three pairs of endings. The values are those of the pair with the highest work of separation less the cost of its two cuts, which is the potential's less what the bare slabs gain in DFT. Band edges are those of the unstrained bulk crystals in HSE06, plus any spin–orbit shift from r²SCAN in VASP, lined up by the atoms' potentials in each slab's middle, and followed to the interface along any field there.", "check_against_measurements": {"summary": "The valence offsets were compared with published measurements on 103 pairs, whatever face was measured, and the conduction offsets on 40, many of them derived from measured gaps. They were 0.91 and 0.93 eV off (root mean square). Half of the valence offsets were within 0.38 eV, but 19 missed by over 1 eV, and the worst by 3.9 eV. Sorted afterwards, those with a face that is said to be made neutral by a partly filled plane, or with a warning of a field, did no better than predicting no change, and those with a gap of over 6 eV were about 1.2 eV off. The work and the dipole are unchecked. About a fifth of the library was added after this comparison: most of its magnets, ordered alloys and semimetals, every crystal of over 24 atoms, and those with Pr, Nd or a noble gas.", "properties": {"valence offset": {"bar": "missed, with a mean error in a change of 0.92 eV, against a bar of 0.35 and 1.76 for predicting no change", "least_change_taken_as_resolved": "0.95 eV"}, "conduction offset": {"bar": "missed, with a mean error in a change of 0.70 eV, against a bar of 0.35 and 1.42 for predicting no change", "least_change_taken_as_resolved": "0.95 eV"}}}, "known_limit": "Our DFT code often warns that a k-mesh, which is shifted off Γ, lacks the crystal's symmetry. For 107 bulk crystals with that warning, the HSE06 gaps were within 0.1 eV of VASP's. Its effect on the slabs is untested.", "warnings": ["The 4f electrons of Pr are held in the core, as for a trivalent atom, by pslibrary's PAW files with an added f projector that was set by agreement with VASP.", "In real PrNbO₄, 4f levels can lie inside this gap, which may then be narrower by over 1 eV, with a higher valence edge, and neither code has them.", "Nothing tests how far the two crystals would react in time, or whether this interface could be grown. Other faces, endings or oxygen contents can give very different values."], "caution": "Some of these results are doubtful; see the notes after them.", "substrate": {"formula": "PrNbO4", "space_group": "C2/c", "lattice_lengths_A": [7.299, 11.378, 5.19], "face": "(110)", "cells_in_the_ending": 1, "outer_planes_before_relaxing": "PrO, O at 0.5 Å, O at 0.8 Å, NbO at 1.4 Å", "on_the_relaxed_bare_face": "each element's outermost atom lies at a depth of 0.0 Å for O, 0.4 Å for Pr and 1.3 Å for Nb", "hse06_gap_eV": 5.24, "r2scan_rvv10_gap_without_spin_orbit_coupling_eV": 4.17, "spin_orbit_coupling_included": true, "bare_ionisation_energy_eV": 5.89, "bare_electron_affinity_eV": 0.65}, "film": {"formula": "CdO", "space_group": "Fm-3m", "lattice_lengths_A": [4.706, 4.706, 4.706], "face": "(100)", "cells_in_the_ending": 1, "outer_planes_before_relaxing": "CdO, CdO at 2.4 Å", "on_the_relaxed_bare_face": "each element's outermost atom lies at a depth of 0.0 Å for O and 0.0 Å for Cd", "note": "The lattice lengths are the unstrained crystal's, and the bare levels the strained film's.", "hse06_gap_eV": 0.88, "r2scan_rvv10_gap_without_spin_orbit_coupling_eV": 0.06, "spin_orbit_coupling_included": true, "bare_ionisation_energy_eV": 5.72, "bare_electron_affinity_eV": 4.85}, "fit": "6 cells of CdO(100) on 2 of PrNbO₄(110), with [01-1] along [1-10], in 65.5 Å² and 216 atoms; the film is strained by +2.1% and −3.4% in the plane and +0.9% along its normal", "values": {"valence_offset_eV": 0.76, "conduction_offset_eV": -3.6, "work_of_separation_J_per_m2": 0.93, "shortest_distance_across_A": 2.29, "interface_dipole_eV": 0.6, "alignment": "straddling (type I), with the lower conduction edge in CdO and the higher valence edge in CdO"}, "standard_errors": {}, "definitions": {"valence_offset_eV": "The film's valence edge less the substrate's.", "conduction_offset_eV": "The film's conduction edge less the substrate's.", "work_of_separation_J_per_m2": "The energy to part the interface into two relaxed slabs, with the film still strained.", "shortest_distance_across_A": "The shortest distance between an atom of the substrate and one of the film.", "interface_dipole_eV": "How far joining raises the film's levels against the substrate's, from where a common vacuum level puts them."}, "search": ["the learned potential PET-MAD, with D3's dispersion, relaxed 32 placings, and has a work of separation of 0.91 J/m² for this one", "PrNbO₄ ends, before relaxing and in one cell of its face, in PrO, O at 0.5 Å, O at 0.8 Å, NbO at 1.4 Å", "CdO ends, before relaxing and in one cell of its face, in CdO, CdO at 2.4 Å", "the potential has no spin, and was given La in place of Pr"], "other_endings": [], "bonding": "shortest distance across 2.29 Å (Cd–O, the film's atom first); contacts within 1.17 times their covalent radii and 0.7 Å of both atoms' shortest: Cd–O 4.6 per nm² at 2.29–2.40 Å, O–Pr 4.6 per nm² at 2.43–3.10 Å, Cd–Pr 1.5 per nm² at 3.04 Å", "structure": {"cell_A": [[-2.412, 6.314, 0.0], [-7.968, -6.314, 0.0], [0.0, 0.0, 56.0]], "symbols": "Pr O O O Nb O O Nb O O O Pr Pr O O O Nb O O Nb O O O Pr Pr O O O Nb O O Nb O O O Pr Pr O O O Nb O O Nb O O O Pr Pr O O O Nb O O Nb O O O Pr Pr O O O Nb O O Nb O O O Pr Pr O O O Nb O O Nb O O O Pr Pr O O O Nb O O Nb O O O Pr Cd O Cd O Cd O Cd O Cd O Cd O Cd O Cd O Cd O Cd O Cd O Cd O Cd O Cd O Cd O Cd O Cd O Cd O Cd O Cd O Cd O Cd O Cd O Cd O Cd O Cd O Cd O Cd O Cd O Cd O Cd O Cd O Cd O Cd O Cd O Cd O Cd O Cd O Cd O Cd O Cd O Cd O Cd O Cd O Cd O Cd O Cd O Cd O Cd O Cd O Cd O Cd O Cd O Cd O Cd O Cd O Cd O Cd O Cd O Cd O", "substrate_atoms": 96, "positions_from_the_learned_potential_A": [[-2.54, 4.46, 7.1], [-3.77, 0.03, 6.78], [-1.67, 2.29, 7.41], [-4.2, 2.91, 7.73], [-2.81, 0.92, 8.06], [-1.48, -0.41, 8.36], [-4.15, -1.86, 9.01], [-5.34, 3.01, 9.23], [-3.89, 1.08, 9.64], [-1.24, 1.77, 10.17], [-4.19, 3.74, 10.48], [-2.8, 5.82, 10.58], [-2.98, 2.14, 11.88], [-4.35, -2.13, 11.95], [-2.05, -0.14, 12.37], [-4.65, 0.53, 12.69], [-3.16, -1.46, 13.19], [-4.38, 3.46, 13.44], [-1.76, 2.11, 13.99], [-0.56, 0.72, 14.24], [-4.27, -1.28, 14.74], [-1.67, -0.61, 15.06], [-4.56, 1.39, 15.48], [-3.16, 3.43, 15.55], [-3.34, -0.24, 16.82], [-1.94, 1.8, 16.88], [-4.83, 3.8, 17.31], [-2.23, 4.47, 17.63], [-5.94, 2.48, 18.13], [-4.74, 1.08, 18.38], [-2.13, -0.27, 18.93], [-3.34, 4.65, 19.18], [-1.86, 2.66, 19.67], [-4.45, 3.33, 20.0], [-2.13, 5.31, 20.39], [-3.53, 1.04, 20.55], [-3.66, -2.61, 21.88], [-2.31, -0.59, 21.83], [-5.25, 1.42, 22.29], [-2.65, 2.11, 22.66], [-1.13, 0.11, 23.12], [-2.42, 4.95, 23.32], [-4.92, 3.59, 24.12], [-3.6, 2.24, 24.35], [-2.35, 0.28, 24.53], [-4.72, 1.02, 25.26], [-2.4, 2.95, 25.55], [-3.99, -1.21, 25.47], [-5.32, -1.85, 7.1], [-8.96, 0.03, 6.78], [-6.86, 2.29, 7.41], [-6.98, -3.4, 7.73], [-8.0, 0.92, 8.06], [-6.67, -0.41, 8.36], [-9.34, -1.86, 9.01], [-8.12, -3.3, 9.23], [-6.67, -5.23, 9.64], [-6.43, 1.77, 10.17], [-6.97, -2.57, 10.48], [-5.58, -0.5, 10.58], [-5.75, -4.18, 11.88], [-9.54, -2.13, 11.95], [-7.24, -0.14, 12.37], [-7.42, -5.78, 12.69], [-8.35, -1.46, 13.19], [-7.15, -2.85, 13.44], [-6.95, 2.11, 13.99], [-5.75, 0.72, 14.24], [-9.46, -1.28, 14.74], [-6.86, -0.61, 15.06], [-7.34, -4.93, 15.48], [-5.94, -2.88, 15.55], [-8.53, -0.24, 16.82], [-7.13, 1.8, 16.88], [-7.61, -2.52, 17.31], [-5.01, -1.84, 17.63], [-8.72, -3.84, 18.13], [-7.52, -5.23, 18.38], [-7.32, -0.27, 18.93], [-6.12, -1.66, 19.18], [-4.63, -3.66, 19.67], [-7.23, -2.98, 20.0], [-4.94, -1.02, 20.44], [-8.72, 1.06, 20.52], [-8.94, -2.65, 21.78], [-7.54, -0.57, 21.89], [-8.05, -4.92, 22.15], [-5.39, -4.21, 22.67], [-6.37, 0.15, 23.13], [-5.12, -1.21, 23.41], [-7.76, -2.72, 23.89], [-6.51, -4.1, 24.23], [-7.43, 0.35, 24.66], [-7.66, -5.47, 24.77], [-5.65, -3.22, 25.59], [-9.03, -1.32, 25.3], [-7.34, -5.2, 49.22], [-7.62, 0.06, 49.22], [-7.62, 0.06, 46.88], [-7.34, -5.2, 46.87], [-7.34, -5.2, 44.53], [-7.62, 0.06, 44.53], [-7.62, 0.06, 42.15], [-7.34, -5.2, 42.15], [-7.34, -5.2, 39.78], [-7.62, 0.06, 39.78], [-7.62, 0.06, 37.4], [-7.34, -5.2, 37.4], [-7.34, -5.2, 35.03], [-7.62, 0.06, 35.03], [-7.62, 0.06, 32.65], [-7.34, -5.2, 32.65], [-7.35, -5.16, 30.27], [-7.63, 0.01, 30.26], [-7.56, 0.12, 27.97], [-7.41, -5.2, 27.92], [-8.54, -2.05, 49.22], [-6.41, -3.1, 49.22], [-6.41, -3.1, 46.88], [-8.55, -2.04, 46.87], [-8.54, -2.04, 44.53], [-6.41, -3.1, 44.53], [-6.41, -3.1, 42.15], [-8.54, -2.04, 42.15], [-8.54, -2.04, 39.78], [-6.41, -3.1, 39.78], [-6.41, -3.1, 37.4], [-8.54, -2.04, 37.4], [-8.54, -2.04, 35.03], [-6.41, -3.1, 35.03], [-6.41, -3.1, 32.65], [-8.54, -2.04, 32.65], [-8.55, -2.06, 30.27], [-6.42, -3.05, 30.18], [-6.35, -3.15, 27.81], [-8.56, -1.86, 27.6], [-2.43, 0.06, 49.22], [-2.71, 5.32, 49.22], [-2.71, 5.32, 46.88], [-2.43, 0.06, 46.87], [-2.43, 0.06, 44.53], [-2.71, 5.32, 44.53], [-2.71, 5.32, 42.15], [-2.43, 0.06, 42.15], [-2.43, 0.06, 39.78], [-2.71, 5.32, 39.78], [-2.71, 5.32, 37.4], [-2.43, 0.06, 37.4], [-2.43, 0.06, 35.03], [-2.71, 5.32, 35.03], [-2.71, 5.32, 32.65], [-2.43, 0.06, 32.65], [-2.44, 0.1, 30.31], [-2.71, 5.35, 30.31], [-2.81, 5.38, 28.05], [-2.52, -0.02, 27.79], [-3.63, 3.22, 49.22], [-1.5, 2.16, 49.22], [-1.5, 2.16, 46.88], [-3.64, 3.22, 46.87], [-3.63, 3.22, 44.53], [-1.5, 2.17, 44.53], [-1.5, 2.17, 42.15], [-3.63, 3.22, 42.15], [-3.63, 3.22, 39.78], [-1.5, 2.17, 39.78], [-1.5, 2.17, 37.4], [-3.63, 3.22, 37.4], [-3.63, 3.22, 35.03], [-1.5, 2.17, 35.03], [-1.5, 2.17, 32.65], [-3.63, 3.22, 32.65], [-3.6, 3.18, 30.35], [-1.48, 2.18, 30.17], [-1.55, 2.14, 27.71], [-3.64, 3.27, 28.07], [-5.49, -0.99, 49.22], [-3.36, -2.04, 49.22], [-3.35, -2.04, 46.88], [-5.49, -0.99, 46.87], [-5.49, -0.99, 44.53], [-3.35, -2.04, 44.53], [-3.35, -2.04, 42.15], [-5.49, -0.99, 42.15], [-5.49, -0.99, 39.78], [-3.35, -2.04, 39.78], [-3.35, -2.04, 37.4], [-5.49, -0.99, 37.4], [-5.49, -0.99, 35.03], [-3.35, -2.04, 35.03], [-3.35, -2.04, 32.65], [-5.49, -0.99, 32.65], [-5.49, -0.99, 30.29], [-3.36, -2.02, 30.41], [-3.31, -2.15, 28.24], [-5.33, -1.06, 27.69], [-6.69, 2.16, 49.22], [-4.56, 1.11, 49.22], [-4.56, 1.11, 46.88], [-6.69, 2.17, 46.87], [-6.69, 2.17, 44.53], [-4.56, 1.11, 44.53], [-4.56, 1.11, 42.15], [-6.69, 2.17, 42.15], [-6.69, 2.17, 39.78], [-4.56, 1.11, 39.78], [-4.56, 1.11, 37.4], [-6.69, 2.17, 37.4], [-6.69, 2.17, 35.03], [-4.56, 1.11, 35.03], [-4.56, 1.11, 32.65], [-6.69, 2.17, 32.65], [-6.7, 2.13, 30.37], [-4.56, 1.07, 30.26], [-4.56, 1.16, 27.85], [-6.64, 2.11, 28.08]], "relaxed_positions_A": [[-2.54, 4.46, 7.1], [-3.77, 0.03, 6.78], [-1.67, 2.29, 7.41], [-4.2, 2.91, 7.73], [-2.81, 0.92, 8.06], [-1.48, -0.41, 8.36], [-4.15, -1.86, 9.01], [-5.34, 3.01, 9.23], [-3.89, 1.08, 9.64], [-1.24, 1.77, 10.17], [-4.19, 3.74, 10.48], [-2.8, 5.82, 10.58], [-2.98, 2.14, 11.88], [-4.35, -2.13, 11.95], [-2.05, -0.14, 12.37], [-4.65, 0.53, 12.69], [-3.16, -1.46, 13.19], [-4.38, 3.46, 13.44], [-1.76, 2.11, 13.99], [-0.56, 0.72, 14.24], [-4.27, -1.28, 14.74], [-1.67, -0.61, 15.06], [-4.56, 1.39, 15.48], [-3.16, 3.43, 15.55], [-3.34, -0.24, 16.82], [-1.94, 1.8, 16.88], [-4.83, 3.8, 17.31], [-2.23, 4.47, 17.63], [-5.94, 2.48, 18.13], [-4.74, 1.08, 18.38], [-2.13, -0.27, 18.93], [-3.34, 4.65, 19.18], [-1.86, 2.66, 19.67], [-4.45, 3.33, 20.0], [-2.14, 5.33, 20.4], [-3.53, 1.05, 20.51], [-3.66, -2.61, 21.8], [-2.32, -0.59, 21.81], [-5.21, 1.44, 22.27], [-2.62, 2.11, 22.63], [-1.12, 0.12, 23.07], [-2.41, 4.95, 23.28], [-4.9, 3.6, 24.09], [-3.56, 2.28, 24.31], [-2.3, 0.3, 24.51], [-4.63, 1.06, 25.31], [-2.35, 3.0, 25.51], [-3.98, -1.21, 25.34], [-5.32, -1.85, 7.1], [-8.96, 0.03, 6.78], [-6.86, 2.29, 7.41], [-6.98, -3.4, 7.73], [-8.0, 0.92, 8.06], [-6.67, -0.41, 8.36], [-9.34, -1.86, 9.01], [-8.12, -3.3, 9.23], [-6.67, -5.23, 9.64], [-6.43, 1.77, 10.17], [-6.97, -2.57, 10.48], [-5.58, -0.5, 10.58], [-5.75, -4.18, 11.88], [-9.54, -2.13, 11.95], [-7.24, -0.14, 12.37], [-7.42, -5.78, 12.69], [-8.35, -1.46, 13.19], [-7.15, -2.85, 13.44], [-6.95, 2.11, 13.99], [-5.75, 0.72, 14.24], [-9.46, -1.28, 14.74], [-6.86, -0.61, 15.06], [-7.34, -4.93, 15.48], [-5.94, -2.88, 15.55], [-8.53, -0.24, 16.82], [-7.13, 1.8, 16.88], [-7.61, -2.52, 17.31], [-5.01, -1.84, 17.63], [-8.72, -3.84, 18.13], [-7.52, -5.23, 18.38], [-7.32, -0.27, 18.93], [-6.12, -1.66, 19.18], [-4.63, -3.66, 19.67], [-7.23, -2.98, 20.0], [-4.94, -1.0, 20.45], [-8.73, 1.07, 20.47], [-8.93, -2.65, 21.73], [-7.56, -0.57, 21.83], [-8.01, -4.9, 22.16], [-5.35, -4.22, 22.61], [-6.37, 0.15, 23.03], [-5.1, -1.21, 23.34], [-7.72, -2.69, 23.83], [-6.49, -4.08, 24.15], [-7.34, 0.35, 24.62], [-7.59, -5.45, 24.77], [-5.61, -3.2, 25.52], [-8.99, -1.28, 25.18], [-7.32, -5.19, 49.12], [-7.6, 0.07, 49.13], [-7.6, 0.07, 46.79], [-7.32, -5.19, 46.77], [-7.32, -5.19, 44.43], [-7.6, 0.07, 44.43], [-7.6, 0.07, 42.06], [-7.32, -5.19, 42.06], [-7.32, -5.19, 39.68], [-7.6, 0.07, 39.68], [-7.6, 0.07, 37.31], [-7.32, -5.19, 37.31], [-7.32, -5.19, 34.94], [-7.6, 0.07, 34.94], [-7.6, 0.07, 32.56], [-7.32, -5.19, 32.56], [-7.33, -5.15, 30.17], [-7.61, 0.02, 30.18], [-7.53, 0.14, 27.86], [-7.42, -5.13, 27.87], [-8.53, -2.04, 49.12], [-6.4, -3.09, 49.13], [-6.39, -3.09, 46.79], [-8.53, -2.03, 46.77], [-8.53, -2.04, 44.43], [-6.39, -3.09, 44.43], [-6.39, -3.09, 42.06], [-8.53, -2.04, 42.06], [-8.53, -2.04, 39.68], [-6.39, -3.09, 39.68], [-6.39, -3.09, 37.31], [-8.53, -2.04, 37.31], [-8.53, -2.04, 34.94], [-6.39, -3.09, 34.94], [-6.39, -3.09, 32.56], [-8.53, -2.04, 32.56], [-8.53, -2.05, 30.15], [-6.4, -3.04, 30.12], [-6.32, -3.14, 27.69], [-8.57, -1.79, 27.52], [-2.41, 0.07, 49.12], [-2.69, 5.33, 49.13], [-2.69, 5.33, 46.79], [-2.41, 0.07, 46.77], [-2.41, 0.07, 44.43], [-2.69, 5.33, 44.43], [-2.69, 5.33, 42.06], [-2.41, 0.07, 42.06], [-2.41, 0.07, 39.68], [-2.69, 5.33, 39.68], [-2.69, 5.33, 37.31], [-2.41, 0.07, 37.31], [-2.41, 0.07, 34.94], [-2.69, 5.33, 34.94], [-2.69, 5.33, 32.56], [-2.41, 0.07, 32.56], [-2.41, 0.12, 30.19], [-2.68, 5.35, 30.23], [-2.77, 5.39, 27.96], [-2.46, -0.02, 27.77], [-3.61, 3.22, 49.12], [-1.49, 2.17, 49.13], [-1.48, 2.17, 46.79], [-3.62, 3.23, 46.77], [-3.62, 3.23, 44.43], [-1.48, 2.17, 44.43], [-1.48, 2.17, 42.06], [-3.62, 3.23, 42.06], [-3.62, 3.23, 39.68], [-1.48, 2.17, 39.68], [-1.48, 2.17, 37.31], [-3.62, 3.23, 37.31], [-3.62, 3.23, 34.94], [-1.48, 2.17, 34.94], [-1.48, 2.17, 32.56], [-3.62, 3.23, 32.56], [-3.57, 3.18, 30.26], [-1.46, 2.2, 30.15], [-1.54, 2.14, 27.52], [-3.62, 3.26, 28.02], [-5.47, -0.99, 49.12], [-3.34, -2.04, 49.13], [-3.34, -2.04, 46.79], [-5.47, -0.98, 46.77], [-5.47, -0.98, 44.43], [-3.34, -2.04, 44.43], [-3.34, -2.04, 42.06], [-5.47, -0.98, 42.06], [-5.47, -0.98, 39.68], [-3.34, -2.04, 39.68], [-3.34, -2.04, 37.31], [-5.47, -0.98, 37.31], [-5.47, -0.98, 34.94], [-3.34, -2.04, 34.94], [-3.34, -2.04, 32.56], [-5.47, -0.98, 32.56], [-5.47, -0.98, 30.17], [-3.34, -2.02, 30.33], [-3.27, -2.15, 28.15], [-5.26, -1.08, 27.63], [-6.67, 2.17, 49.12], [-4.54, 1.12, 49.13], [-4.54, 1.12, 46.79], [-6.67, 2.17, 46.77], [-6.67, 2.17, 44.43], [-4.54, 1.12, 44.43], [-4.54, 1.12, 42.06], [-6.67, 2.17, 42.06], [-6.67, 2.17, 39.68], [-4.54, 1.12, 39.68], [-4.54, 1.12, 37.31], [-6.67, 2.17, 37.31], [-6.67, 2.17, 34.94], [-4.54, 1.12, 34.94], [-4.54, 1.12, 32.56], [-6.67, 2.17, 32.56], [-6.68, 2.14, 30.27], [-4.54, 1.07, 30.2], [-4.53, 1.16, 27.7], [-6.61, 2.1, 28.02]], "largest_force_eV_per_A": 0.041}, "notes_on_the_results": {"warnings": ["r²SCAN all but closes CdO's gap, so its edges are less sure."]}, "run_times": ["structure search with the learned potential PET-MAD and D3 (216 atoms): 352 s on 16 vCPUs (AMD EPYC).", "r²SCAN+rVV10 potentials and edges of a bulk crystal in our DFT code, 2 runs (2 to 12 atoms): 6 to 7 s each on 16 vCPUs (AMD EPYC).", "HSE06 band edges of a bulk crystal in our DFT code (12 atoms): 40 s on 16 vCPUs (AMD EPYC).", "HSE06 band edges of a bulk crystal in our DFT code (2 atoms): 5 s on 16 vCPUs (AMD EPYC).", "r²SCAN+rVV10 relaxation of a slab in our DFT code, 3 runs (96 to 216 atoms): 105 to 2,383 s each on 16 vCPUs (AMD EPYC, Intel Xeon).", "r²SCAN+rVV10 single point of a slab in our DFT code, 3 runs (96 to 216 atoms): 58 to 562 s each on 16 vCPUs (AMD EPYC, Intel Xeon)."]}